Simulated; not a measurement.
{"reaction": "Ru(acac)3 + H → Ru(CH3C(O)CHC(CH2)O)(acac)2 + H2", "what": "Abstraction in the gas: H takes H from C.", "abbreviations": {"acac": "acetylacetonate, C5H7O2"}, "about": "One reaction of two uncharged molecules in the gas. The first is a precursor for atomic layer or chemical vapour deposition, a fragment of one or the product of its earlier exchanges, and the other a co-reactant, etchant, by-product or radical that it may meet. Such reactions run where doses overlap, and are only analogues of those on a surface. The reaction was listed by rule, so the same pair may react faster in another way, and its molecules may never have been made. Each is taken as a monomer, though some, such as BH3 and many of Al's, dimerise. Formulas show which atoms are joined, and no multiple bonds.", "method": {"program": "PySCF 2.15.1, in Gaussian basis sets with density fitting. Elements beyond Kr have scalar-relativistic core potentials, and lighter ones no relativity.", "search": "The learned potential OrbMol-v2 searched each molecule's shapes, conformers and spins. It sought the path from random guesses with the bonds half made, and by drawing the free molecules together, and followed each saddle down on both sides. Isomers of one complex are taken to interconvert freely.", "structures": "The lowest few forms of each molecule and the lowest path's saddles were relaxed in ωB97X-D3(BJ), in def2-TZVP with def2-SVP on C and H. So were that path's intermediates, and the reactants' complex and the deepest one where the potential binds them by over 34 kJ/mol, in one whole spin. That functional also gave the harmonic vibrations (by finite differences), the dipoles, the Mayer bond orders and the Hirshfeld charges, whose free atoms are spherical, spin-restricted Hartree–Fock ones.", "energies": "Single points on those structures in def2-TZVPD, with no counterpoise correction. ωB97M-V is the main method, and each molecule has the spin that is lowest in it. Open shells are unrestricted, and so is a singlet saddle, pair's complex or molecule with a partly filled d shell, where ωB97X-D3(BJ) finds that lower. Those states were tested for stability only in that functional, from which the others start. The d⁰ molecules of Cr, Ru and Os were tested too, unless a doubt says otherwise, but are taken as open shells only where all four functionals prefer that by 8 kJ/mol or more, since exact exchange favours it. Other singlet molecules are restricted and untested. r²SCAN has no exact exchange, and usually puts barriers too low. Spin–orbit coupling is left out, but for the levels of free O, OH and halogen atoms, which are from separate first-order PBE0 runs in our DFT code.", "thermal_terms": "Ideal gases at 1 bar, of rigid rotors with unscaled harmonic vibrations, each in one conformer. The entropy of modes under about 100 cm⁻¹ is damped by Grimme's formula. All the methods share these terms.", "rates": "Transition-state theory from the free reactants over each saddle, with Eckart's tunnelling. That is in series with their meeting, as hard spheres 5 Å across, and with the products' parting, by detailed balance with such a meeting (or for a single product, with its falling apart at kT/h). They're forward rates, in the limit of high pressure, with any complex in a steady state. An error of 10 kJ/mol changes one eightfold at 300 °C. The shared entropies' error can be tenfold too, and isn't in the spread."}, "known_errors": ["Against measurements on small molecules, ωB97M-V missed three of our five marks. Its reaction enthalpies are off by 7 kJ/mol on average (8%) in 27 cases with no transition metal, which passed, and by 20 (24%) in 14 with one, which missed. Its 16 rates of abstraction are off threefold on average, which passed. Its 12 other rates are off twentyfold, and their changes between like cases by 106%, which missed. The worst are its only two of transition metals: Ti(NMe2)4 with NH3 is ten million times too slow, for no known reason, and Fe(CO)4 with H2, which changes spin, 20,000 times too fast. Its 20 activation energies are off by 7 kJ/mol (42%), which missed. In that order CCSD(T), which lacks that Ti case, is off by 6%, 16%, elevenfold, eightfold and 21%. Four more cases have no calculated rate. Nearly all the rates are of silanes and germanes, and none is of Mo, W, Ru, Rh or Ir, nor of an exchange between centres, a silylation, an addition to an oxo or a transfer of O.", "In 47 random cases with a rate, most of them small, a separate search from other random starts gave one over ten times higher in 1 (2%), by 300,000 times, and over ten times lower in 2.", "DFT refines only the potential's lowest saddle for a stage, unless that fails. "], "molecules": {"Ru(acac)3": {"spin": "doublet", "reacting_bonds": ["C–H 1.10 Å, order 0.96"], "charges_e": ["Ru +0.57", "C -0.11"], "dipole_D": 0.9, "symmetry_number": 2}, "H": {"spin": "doublet", "dipole_D": 0.0, "symmetry_number": 1}, "Ru(CH3C(O)CHC(CH2)O)(acac)2": {"spin": "triplet", "other_spins_over_it_kJ_mol": {"singlet, as one determinant that mixes spins (⟨S²⟩ is 1.01 in ωB97M-V), so the pure spin's gap can be twice this": {"ωB97M-V": 2.7, "PW6B95-D3(BJ)": 4.7, "PBE0-D3(BJ)": 4.4, "r²SCAN-D4": 8.4}}, "charges_e": ["Ru +0.57"], "dipole_D": 1.13, "symmetry_number": 1}, "H2": {"spin": "singlet", "reacting_bonds": ["H–H 0.76 Å, order 1.00"], "dipole_D": 0.0, "symmetry_number": 2}}, "reaction_enthalpy_at_298_K_kJ_mol": {"ωB97M-V": -40.5, "PW6B95-D3(BJ)": -51.9, "PBE0-D3(BJ)": -43.5, "r²SCAN-D4": -71.7, "range": "31.2 kJ/mol, 60% of their mean size", "signs": "agree"}, "of_which_zero_point_kJ_mol": -8.6, "reaction_entropy_at_298_K_J_mol_K": 15.0, "ωB97M-V_reaction_free_energy_at_1_bar_kJ_mol": {"100 °C": -46.3, "200 °C": -48.2, "300 °C": -50.3, "400 °C": -52.4}, "paths": [{"whole_spin": "triplet", "tries": 200, "path": "The lowest found. A lower one may exist.", "stages": [{"saddle_between": "the reactants' complex and the products' complex, by descents on the potential, whose saddle is like this one", "imaginary_mode_cm-1": "1492i", "enthalpy_over_the_free_reactants_at_298_K_kJ_mol": {"ωB97M-V": 28.9, "PW6B95-D3(BJ)": 17.1, "PBE0-D3(BJ)": 12.3, "r²SCAN-D4": -8.7, "range": "37.6 kJ/mol, 224% of their mean size", "signs": "differ"}, "of_which_zero_point_kJ_mol": -7.5, "entropy_at_298_K_J_mol_K": -96.2, "parting": ["C–H 1.31 Å, order 0.52"], "forming": ["H–H 0.97 Å, order 0.47"], "charge_on_the_first_reactants_atoms_e": 0.01, "spin_on_them": 1.54, "structure_Å": "Ru 0.00 0.00 0.00; C 2.34 -2.21 2.79; H 3.19 -2.88 2.68; H 2.64 -1.32 3.37; H 1.54 -2.71 3.36; C 1.78 -1.75 1.47; O 0.77 -0.98 1.56; C 2.37 -2.19 0.28; H 3.23 -2.86 0.37; C 1.90 -1.93 -1.03; C 2.58 -2.59 -2.20; H 3.41 -3.24 -1.90; H 2.95 -1.81 -2.89; H 1.83 -3.19 -2.76; O 0.92 -1.19 -1.33; C -1.23 2.65 3.12; H -0.68 3.37 3.74; H -1.65 1.86 3.76; H -2.08 3.16 2.63; C -0.37 2.01 2.06; O -0.97 1.18 1.31; C 0.99 2.38 1.96; H 1.36 3.11 2.68; C 1.89 1.97 0.96; C 3.27 2.50 0.97; H 3.45 3.39 1.59; H 3.97 1.57 1.57; H 3.74 2.53 -0.02; O 1.64 1.14 0.02; C -3.68 -2.16 -0.55; H -3.23 -3.16 -0.62; H -4.50 -2.07 -1.27; H -4.07 -2.04 0.47; C -2.60 -1.13 -0.77; O -1.61 -1.23 0.01; C -2.76 -0.17 -1.79; H -3.68 -0.22 -2.38; C -1.85 0.85 -2.11; C -2.17 1.80 -3.25; H -2.13 2.83 -2.87; H -1.39 1.70 -4.02; H -3.15 1.61 -3.69; O -0.73 1.07 -1.55; H 4.50 0.87 2.00"}]}], "rates": {"°C": [100, 200, 300, 400], "log10_rate_constant_cm3_per_molecule_and_s": {"ωB97M-V": [-14.8, -14.1, -13.5, -13.1], "PW6B95-D3(BJ)": [-13.2, -12.8, -12.4, -12.1], "PBE0-D3(BJ)": [-12.6, -12.3, -12.0, -11.8], "r²SCAN-D4": [-10.2, -10.3, -10.3, -10.3], "range": [4.6, 3.8, 3.2, 2.8]}, "ωB97M-V_log10_chance_per_collision": [-6.2, -5.5, -4.9, -4.5], "ωB97M-V_limited_at_300_°C_by": "a saddle", "ωB97M-V_tunnelling_factor_at_the_highest_saddle": [4.7, 2.5, 1.9, 1.6]}, "run_times": ["search over shapes, conformers and spins, with the learned potential OrbMol-v2, 2 runs (42 to 43 atoms): 239 to 491 s each on 16 vCPUs (AMD EPYC).", "ωB97X-D3(BJ) relaxations and vibrations, and single points in four functionals, in PySCF, 2 runs (42 to 43 atoms): 23,946 to 43,466 s each on 32 vCPUs (AMD EPYC, Intel Xeon).", "ωB97X-D3(BJ) relaxations and vibrations, and single points in four functionals, in PySCF, 2 runs (1 to 2 atoms): 3 to 8 s each on 4 vCPUs (AMD EPYC).", "search over shapes, conformers and spins, with the learned potential OrbMol-v2 (2 atoms): 12 s on 4 vCPUs (Intel Xeon).", "search for a reaction's path, with the learned potential OrbMol-v2 (44 atoms): 1,822 s on 16 vCPUs (AMD EPYC).", "ωB97X-D3(BJ) saddle search and vibrations, and single points in four functionals, in PySCF (44 atoms): 28,589 s on 32 vCPUs (AMD EPYC).", "search for a reaction's path, with the learned potential OrbMol-v2 (44 atoms): 1,836 s on 32 vCPUs (AMD EPYC)."]}